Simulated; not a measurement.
{"property": "nucleation of a metal on a surface: a small cluster, flat against heaped", "metal": "Ti", "atoms": 5, "substrate": "Cu(111)", "series": ["Ti clusters on Cu(111), by the number of atoms", "Clusters of 5 atoms on Cu(111), by the metal", "Clusters of 5 Ti atoms, by the substrate"], "slab": "The slab was cut from the bulk crystal, and its lowest 32 atoms are held. Its cell has 64 atoms.", "method": "Plane-wave PAW DFT, with a dipole correction, a 3×3 k-mesh and 0.15 eV of Gaussian smearing, from which the energies are extrapolated to none. r²SCAN+rVV10 (cutoff 450 eV) chose the structures. RPBE (420 eV) and PBEsol (420 eV) relaxed those again wherever they give a value, with no wider search. Each of these has its own lattice constant. In the DFT code each final energy had a search for lower electronic states with collinear spins, which doesn't try every magnetic order. There is no spin–orbit, zero-point or thermal term, and no vibrations were calculated. The free atom is in each method's lowest state, which needn't be the real atom's.", "search": "The learned potentials PET-MAD-S v1.6.0 and PET-OMat-S v1.0.0 (with D3) relaxed 200 random, grown and altered starts, and any that split or came within 4.3 Å of its periodic image was dropped. r²SCAN+rVV10 at 450 eV on a 2×2 k-mesh shifted off Γ began to relax 12 of their low structures, and went on with 8, of which 4 had the full settings. A potential also chose some of the relaxations' steps, but every structure here ends on DFT's own forces (at most 0.06 eV/Å, or 0.08 in the other relaxed methods).", "definitions": "A cluster is heaped if an atom sits on top of others, or stands over 1.2 Å above one and clearly further from the slab, so an upright one counts. Any other is called flat, and can be tilted, puckered or even three-dimensional. Either may be a saddle. One under which a bond of the slab has parted counts apart, as reacted. Reactions, alloying and defects weren't searched for. But for their difference, the energies are of the lower of flat and heaped, and a positive binding is a gain.", "known_errors": "This method missed our own marks against measurements. In r²SCAN+rVV10, dimers' binding on metals had a median error of 47% (0.09 eV; always guessing the measured median gives 34%), too strong in 6 of 14, with the right sign in 10 of 11 changes over 0.1 eV. Lone atoms' binding, nearly all on metals, had a median error of 26% (0.53 eV; always guessing the measured median gives 15%), too strong in 21 of 26, with the right sign in 48 of 62 changes over 0.1 eV. Whether the flat cluster of six is the lower gave the observed wetting in 50 of 59 pairs, and wrongly said 'wets' in 9 and 'does not wet' in 0, while guessing that metals alone are wetted gets 50. No nitride, silica or passivated face was among these. A search of twice the effort from another seed, on 25 random pairs of this sort, ended over 0.1 eV lower for 8 of 129 structures and as much higher for 1 (by at most 1.2 eV, or 11% of that one's binding against free atoms). It found 6 forms that the first hadn't, and missed 3. With a denser mesh (and a metal one layer thicker) or a wider sheet, the binding per atom of 12 clusters of four against free atoms moved by at most 0.09 eV (2%). Heaped less flat moved by at most 0.11 eV (10% of its mean size), but for one case whose new search missed the lowest heap, by 2.0 eV.", "energies_eV": {"heaped less flat, for the whole cluster (positive if flat is lower)": {"r²SCAN+rVV10": 0.34, "RPBE": 0.09, "PBEsol": 0.39}, "binding per atom, against lone adatoms": {"r²SCAN+rVV10": 0.52, "RPBE": 0.81, "PBEsol": 0.95}, "binding of the last atom, against a lone adatom": {"r²SCAN+rVV10": 0.72, "RPBE": 1.03, "PBEsol": 1.17}, "energy per atom over the bulk metal": {"r²SCAN+rVV10": 0.95, "RPBE": 1.06, "PBEsol": 1.04}, "binding per atom, against free atoms": {"r²SCAN+rVV10": 3.92, "RPBE": 3.75, "PBEsol": 4.79}, "binding against two clusters, of 3 and 2 atoms": {"r²SCAN+rVV10": 1.02, "RPBE": 1.2, "PBEsol": 1.34}}, "agreement_on_the_sign": {"heaped less flat, for the whole cluster (positive if flat is lower)": "all 3 methods agree", "binding per atom, against lone adatoms": "all 3 methods agree"}, "structures_in_r²SCAN+rVV10": {"surface_cell_ang": [[10.07, 0.0], [5.04, 8.72]], "flat": {"shape": "planar", "raised_atoms": 0, "distances_between_neighbours_ang": [2.57, 2.57, 2.63, 2.66, 2.75, 2.77, 2.91], "each_atom's_nearest_in_the_slab_ang": ["Cu 2.50, Cu 2.55, Cu 2.60", "Cu 2.56, Cu 2.58, Cu 2.64", "Cu 2.62, Cu 2.67, Cu 2.68", "Cu 2.56, Cu 2.56, Cu 2.64", "Cu 2.51, Cu 2.54, Cu 2.60"], "heights_over_the_clean_slab's_highest_atom_but_H_ang": [2.04, 2.13, 2.26, 2.12, 2.04], "largest_move_of_a_slab_atom_but_H_ang": 0.23, "bader_charge_e": 2.88, "atoms'_Hirshfeld_moments_muB": [-1.7, -1.2, -0.1, 1.3, 1.7], "moment_of_the_cell_muB": -0.1, "work_function_eV": 3.42, "binding_within_the_cluster_lifted_off_and_frozen_eV": 7.78, "binding_of_that_frozen_cluster_to_the_slab_eV": 11.83, "distance_to_its_periodic_image_ang": 4.6, "atoms_from_its_middle_ang": ["Ti -2.75 -0.90 -0.08", "Ti -1.45 1.31 0.01", "Ti -0.01 -0.88 0.14", "Ti 1.46 1.34 0.00", "Ti 2.76 -0.87 -0.08"], "nearest_slab_atoms_ang": ["Cu -3.82 -1.70 -2.20", "Cu 3.82 -1.70 -2.19", "Cu 2.56 0.55 -2.17", "Cu -2.56 0.54 -2.16", "Cu 1.26 2.76 -2.13", "Cu -1.25 2.75 -2.12", "Cu -1.27 -1.67 -2.07", "Cu 1.28 -1.67 -2.07", "Cu 0.00 0.54 -2.06", "Cu 5.04 0.48 -1.90", "Cu 3.77 2.70 -2.03", "Cu -3.76 2.70 -2.04"]}, "heaped": {"shape": "three-dimensional", "raised_atoms": 1, "distances_between_neighbours_ang": [2.49, 2.5, 2.62, 2.63, 2.69, 2.69, 2.8, 2.98, 3.01], "each_atom's_nearest_in_the_slab_ang": ["Cu 4.10", "Cu 2.52, Cu 2.60, Cu 2.62", "Cu 2.61, Cu 2.62, Cu 2.63", "Cu 2.52, Cu 2.58, Cu 2.64", "Cu 2.61, Cu 2.63, Cu 2.63"], "heights_over_the_clean_slab's_highest_atom_but_H_ang": [4.08, 2.08, 2.15, 2.08, 2.21], "largest_move_of_a_slab_atom_but_H_ang": 0.1, "bader_charge_e": 2.42, "atoms'_Hirshfeld_moments_muB": [1.3, 0.9, 1.8, 0.9, 1.1], "moment_of_the_cell_muB": 6.4, "work_function_eV": 3.14, "binding_within_the_cluster_lifted_off_and_frozen_eV": 9.57, "binding_of_that_frozen_cluster_to_the_slab_eV": 9.7, "distance_to_its_periodic_image_ang": 6.6, "atoms_from_its_middle_ang": ["Ti 0.01 -0.08 1.56", "Ti -1.49 -0.03 -0.44", "Ti -0.04 2.23 -0.37", "Ti 1.49 0.03 -0.44", "Ti 0.03 -2.16 -0.31"], "nearest_slab_atoms_ang": ["Cu 2.56 -0.76 -2.59", "Cu -2.58 -0.75 -2.59", "Cu 1.26 1.52 -2.54", "Cu -1.29 1.50 -2.54", "Cu 1.27 -2.89 -2.49", "Cu -0.01 3.68 -2.55", "Cu 0.00 -0.69 -2.49", "Cu -1.29 -2.88 -2.47", "Cu 3.76 1.46 -2.46", "Cu -3.78 1.46 -2.46"]}}, "lone_adatom": {"binding_against_the_free_atom_eV": {"r²SCAN+rVV10": 3.4, "RPBE": 2.95, "PBEsol": 3.84}, "in_r²SCAN+rVV10": {"each_atom's_nearest_in_the_slab_ang": ["Cu 2.43, Cu 2.43, Cu 2.63"], "heights_over_the_clean_slab's_highest_atom_but_H_ang": [1.92], "largest_move_of_a_slab_atom_but_H_ang": 0.11, "bader_charge_e": 0.97, "atoms'_Hirshfeld_moments_muB": [1.9], "moment_of_the_cell_muB": 2.2, "work_function_eV": 3.72}}, "free_atom's_unpaired_electrons": {"r²SCAN+rVV10": 4.0, "RPBE": 3.7, "PBEsol": 4.0}, "bulk_metal_cohesive_energy_eV": {"r²SCAN+rVV10": 4.87, "RPBE": 4.81, "PBEsol": 5.82}, "clean_slab_in_r²SCAN+rVV10": {"work_function_eV": 4.93}, "other_runs": "Those of the lone adatom, the clean slab and the other references are in this pair's record of two atoms, and each smaller cluster's in its own.", "run_times": ["search for a cluster's structures on the learned potential PET-MAD-S v1.6.0 (69 atoms): 309 s on 8 vCPUs (AMD EPYC).", "search for a cluster's structures on the learned potential PET-OMat-S v1.0.0 (69 atoms): 220 s on 8 vCPUs (AMD EPYC).", "r²SCAN+rVV10 points of a first look at a cluster (first steps chosen on PET-MAD-S v1.6.0, corrected to them), in the DFT code, 7 runs (69 atoms): 459 to 1,216 s each on 8 vCPUs (AMD EPYC, Intel Xeon).", "r²SCAN+rVV10 points of a first look at a cluster (first steps chosen on PET-OMat-S v1.0.0, corrected to them), in the DFT code, 5 runs (69 atoms): 285 to 677 s each on 8 vCPUs (AMD EPYC, AMD EPYC 9755, Intel Xeon).", "r²SCAN+rVV10 points that relax a cluster (first steps chosen on PET-OMat-S v1.0.0, corrected to them), in the DFT code, 3 runs (69 atoms): 595 to 1,067 s each on 8 vCPUs (AMD EPYC, AMD EPYC 9755, Intel Xeon).", "r²SCAN+rVV10 points that relax a cluster (first steps chosen on PET-MAD-S v1.6.0, corrected to them), in the DFT code, 4 runs (69 atoms): 397 to 1,745 s each on 8 vCPUs (AMD EPYC, Intel Xeon).", "r²SCAN+rVV10 points that relax a cluster, with the search for lower states (first steps chosen on PET-MAD-S v1.6.0, corrected to them), in the DFT code, 4 runs (69 atoms): 1,891 to 9,604 s each on 16 vCPUs (Intel Xeon, Intel Xeon 6975P-C).", "RPBE points that relax a cluster, with the search for lower states (first steps chosen on PET-MAD-S v1.6.0, corrected to them), in the DFT code, 2 runs (69 atoms): 797 to 1,612 s each on 16 vCPUs (Intel Xeon).", "PBEsol points that relax a cluster, with the search for lower states (first steps chosen on PET-MAD-S v1.6.0, corrected to them), in the DFT code, 2 runs (69 atoms): 866 to 1,150 s each on 16 vCPUs (AMD EPYC 9755, Intel Xeon).", "r²SCAN+rVV10 single points of a cluster lifted off its slab, with the search for lower states, in the DFT code, 2 runs (5 atoms): 609 to 1,052 s each on 8 vCPUs (AMD EPYC 9755, Intel Xeon)."]}